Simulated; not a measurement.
{"formula": "Y3Pd2Sn4", "space_group": "C2/m", "property": "Bader charges", "method": {"name": "r²SCAN, with Bader's analysis of the density", "program": "our DFT code", "known_error": "In our tests on over 100 crystals, our DFT code's and VASP's mean charges of an element differed by 0.01 e in the median, and by about 0.3 e at most, in perchlorates, where our DFT code's match a calculation with all the electrons."}, "notes": ["Sites are numbered by element in the order of the structure's list, and are given only where an element's atoms differ by 0.05 e or more.", "A Bader charge is not an oxidation state: in a salt it's usually smaller, and in an alloy it also counts how the atoms share the space.", "Our own script averages the atoms' charges, and gives any maximum of the density on a bond between two like atoms of a non-metal or metalloid to those atoms.", "Electrons between the atoms, as in an electride, count as an atom's unless the density has a maximum there.", "The values leave out spin–orbit coupling."], "caution": "The crystal's structure or ground state is in some doubt; see the notes after the results.", "values": {"mean_charges_e": {"Y": 1.65, "Pd": -1.09, "Sn": -0.69}, "charges_of_unlike_sites_e": {"Sn1": -0.79, "Sn2": -0.59}, "mean_basin_volumes_Å3": {"Y": 16.9, "Pd": 23.9, "Sn": 29.3}}, "structure": {"cell": {"a": 11.275, "b": 4.735, "c": 8.702, "beta": 111.74}, "sites": [["Y", "2a", 0, 0, 0], ["Y", "4i", 0.328, 0, 0.3466], ["Pd", "4i", 0.4485, 0, 0.7628], ["Sn", "4i", 0.0663, 0, 0.3917], ["Sn", "4i", 0.3087, 0, 0.96]], "relaxed_in": "r²SCAN", "starting_structure": "a guess, made by putting other elements into a known structure and scaling its cell"}, "ground_state": {"method": "r²SCAN", "program": "our DFT code", "energy_above_hull_meV_per_atom": 75, "magnetic_order": "none"}, "notes_on_the_results": {"notes": ["The remaining notes are on the crystal's structure and ground state.", "The crystal's relaxation moved far from the starting structure."]}, "run_times": {"this_property": ["Our DFT code, r²SCAN single point with Bader charges (9 atoms, 480 k-points): 19 s on 16 vCPUs (Intel Xeon)."]}}